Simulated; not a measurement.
{"material": "Fm-3m Ir(100) on Fm-3m NiO(100)", "family": "metals on semiconductors and insulators", "design": {"substrate": "NiO", "film": "Ir", "fit": 1}, "method": "One abrupt interface between two stoichiometric slabs in vacuum, at 0 K, with the film strained to the substrate. Indices are on the axes of each space group's standard setting. Each crystal was relaxed beforehand in r²SCAN+rVV10 in VASP. The learned potential PET-MAD ranked its faces and endings, and with D3 chose the arrangement, and but for magnetic metals and some other magnets set the film's thinning and inner displacements and each slab's far face, which DFT holds as they are. r²SCAN+rVV10 in our DFT code (PAW, 480 eV, dipole correction) relaxed up to 6 Å on each side of the interface, and the same atoms of each slab alone, for up to three pairs of endings. The values are those of the pair with the highest work of separation less the cost of its two cuts, which is the potential's less what the bare slabs gain in DFT. Band edges are those of the unstrained bulk crystals in HSE06, plus any spin–orbit shift from r²SCAN in VASP, lined up by the atoms' potentials in each slab's middle, and followed to the interface along any field there.", "check_against_measurements": {"summary": "The barriers were compared with published measurements on 249 pairs, whatever face was measured and with a pair's two barriers related by its measured gap, and were 0.45 eV off for electrons and 0.53 for holes (root mean square), with the largest misses on wide gaps. Their differences between two substrates under one metal beat predicting none, though for electrons only narrowly without the gaps of over 5 eV, but those between two metals on one substrate didn't: they were 0.44 eV off against 0.38, though 70% of those measured at 0.2 eV or more had the right sign. The works were compared with those of 62 pairs, mostly from liquid drops on ceramics or glass and then raised by 28% (the median by which the solid metals' calculated surface energies exceed their liquids' measured surface tensions), and were 0.76 J/m² too high on average, most of all on nitrides, SiC and diamond, and their differences were worse than predicting none (1.04 against 0.54 J/m²). The dipole is unchecked. Where two metals' barriers were calculated to differ by 0.65 eV or more, the measured difference was typically a third of that, so a ranking of metals is the calculation's, and may not hold in real contacts. The 25 electron barriers that were calculated at 0.6 eV or less, with 1.5 eV or more for holes, were 0.5 eV too low on average. About a fifth of the library was added after this comparison: most of its magnets, ordered alloys and semimetals, every crystal of over 24 atoms, and those with Pr, Nd or a noble gas. Eleven electron barriers with those metals, seven of them Cr's, were then 0.77 eV off, or 0.43 without Cr on BN, which was 2.2 eV too low. Three more were stopped unfinished.", "properties": {"electron barrier": {"bar": "missed, with an error in a change of substrate of 0.63 eV, against a bar of 0.40 and 1.31 for predicting no change", "least_change_taken_as_resolved": "0.65 eV"}, "hole barrier": {"bar": "missed, with an error in a change of substrate of 0.80 eV, against a bar of 0.40 and 1.71 for predicting no change", "least_change_taken_as_resolved": "0.8 eV"}}, "failed": {"a barrier's change between two metals on one substrate": "an error of 0.44 eV, against a bar of 0.40 and 0.38 for predicting no change", "work of separation": "an error in a change of 1.04 J/m², against a bar of 0.45 and 0.54 for predicting no change"}}, "known_limit": "Against measurements of liquid metals on crystals with a gap, this method's works of separation did worse than predicting no change. They are those of ideal, clean faces, and can be many times the measured ones, above all on diamond, SiC and nitrides. Our DFT code often warns that a k-mesh, which is shifted off Γ, lacks the crystal's symmetry. For 107 bulk crystals with that warning, the HSE06 gaps were within 0.1 eV of VASP's. Its effect on the slabs is untested.", "warnings": ["HSE06 can miss a magnet's gap by over 1 eV. It makes those of iron(III)'s and chromium(III)'s oxides too wide, and those of manganese(II)'s compounds too narrow.", "Nothing tests how far the two crystals would react in time, or whether this interface could be grown. Other faces, endings or oxygen contents can give very different values."], "substrate": {"formula": "NiO", "space_group": "Fm-3m", "lattice_lengths_A": [4.149, 4.149, 4.149], "face": "(100)", "cells_in_the_ending": 1, "outer_planes_before_relaxing": "Ni₂O₂, Ni₂O₂ at 2.1 Å", "on_the_relaxed_bare_face": "each element's outermost atom lies at a depth of 0.0 Å for O and 0.0 Å for Ni", "space_group_note": "The group is that without the spins. The cell was relaxed in a magnetic order of lower symmetry.", "hse06_gap_eV": 4.63, "r2scan_rvv10_gap_without_spin_orbit_coupling_eV": 2.4, "spin_orbit_coupling_included": false, "bare_ionisation_energy_eV": 6.06, "bare_electron_affinity_eV": 1.44}, "film": {"formula": "Ir", "space_group": "Fm-3m", "lattice_lengths_A": [3.833, 3.833, 3.833], "face": "(100)", "cells_in_the_ending": 1, "outer_planes_before_relaxing": "Ir, Ir at 1.9 Å", "note": "The lattice lengths are the unstrained crystal's, and the bare levels the strained film's.", "bare_work_function_eV": 5.77}, "fit": "5 cells of Ir(100) on 2 of NiO(100), with [031] along [01-1], in 34.4 Å² and 107 atoms; the film is strained by −3.1% and −3.3% in the plane and +2.4% along its normal", "values": {"electron_barrier_eV": 2.81, "hole_barrier_eV": 1.82, "work_of_separation_J_per_m2": 1.98, "shortest_distance_across_A": 2.13, "interface_dipole_eV": 1.53}, "standard_errors": {}, "definitions": {"electron_barrier_eV": "The substrate's conduction edge less the Fermi level.", "hole_barrier_eV": "The Fermi level less the substrate's valence edge.", "work_of_separation_J_per_m2": "The energy to part the interface into two relaxed slabs, with the film still strained.", "shortest_distance_across_A": "The shortest distance between an atom of the substrate and one of the film.", "interface_dipole_eV": "How far joining raises the film's levels against the substrate's, from where a common vacuum level puts them."}, "search": ["the learned potential PET-MAD, with D3's dispersion, relaxed 32 placings, and has a work of separation of 1.21 J/m² for this one", "NiO ends, before relaxing and in one cell of its face, in Ni₂O₂, Ni₂O₂ at 2.1 Å", "the potential has no spin, and was given Mg in place of Ni"], "other_endings": [], "bonding": "shortest distance across 2.13 Å (Ir–O, the film's atom first); contacts within 1.17 times their covalent radii and 0.7 Å of both atoms' shortest: Ir–O 2.9 per nm² at 2.13 Å, Ir–Ni 11.6 per nm² at 2.63 Å", "magnetism": ["bulk NiO is antiferromagnetic, with 1.6 µB on Ni, which came lowest from 3 collinear starts in VASP's r²SCAN before it was relaxed, by 170 meV for each magnetic atom; longer and non-collinear orders weren't tried, and the real crystal's may differ", "in our DFT code's spheres, which differ from VASP's, its magnetic atoms nearest the interface have 1.4 to 1.5 µB on Ni, against 1.6 µB on Ni at the bare face; inside the slab they have 1.6 µB on Ni", "NiO's cells are counted as magnetic ones, and its slab's moments needn't cancel", "with spins started as in the bulk, the joined cell has 0.0 µB, and its parts 0.0"], "moments_of_the_structures_atoms_bohr_magnetons": [1.56, 0.06, -1.56, -0.06, 1.58, -0.03, -1.58, 0.03, 1.56, -0.0, -1.57, -0.0, 1.57, -0.0, -1.57, 0.0, 1.57, 0.0, -1.57, 0.0, 1.57, 0.0, -1.57, -0.0, 1.57, -0.01, -1.57, -0.02, 1.53, 0.01, -1.55, -0.01, 1.45, -0.01, -1.46, 0.02, 1.56, 0.06, -1.56, -0.06, 1.58, -0.03, -1.58, 0.03, 1.56, -0.0, -1.57, 0.0, 1.57, -0.0, -1.57, 0.0, 1.57, -0.0, -1.57, 0.0, 1.57, 0.0, -1.57, -0.0, 1.57, -0.01, -1.57, 0.01, 1.54, 0.01, -1.53, -0.01, 1.46, -0.02, -1.46, 0.05, 0.01, 0.0, 0.01, -0.01, 0.01, -0.03, 0.01, -0.0, -0.0, -0.0, -0.0, -0.01, -0.0, -0.06, 0.0, -0.01, -0.0, -0.01, -0.0, -0.05, 0.01, -0.01, -0.0, -0.01, 0.01, -0.0, 0.03, -0.0, -0.0, -0.0, -0.0, 0.01, -0.0, 0.03, 0.07], "structure": {"cell_A": [[0.0, 5.862, 0.0], [-5.873, 0.0, 0.0], [0.0, 0.0, 44.8]], "symbols": "Ni O Ni O Ni O Ni O Ni O Ni O Ni O Ni O Ni O Ni O Ni O Ni O Ni O Ni O Ni O Ni O Ni O Ni O Ni O Ni O Ni O Ni O Ni O Ni O Ni O Ni O Ni O Ni O Ni O Ni O Ni O Ni O Ni O Ni O Ni O Ni O Ir Ir Ir Ir Ir Ir Ir Ir Ir Ir Ir Ir Ir Ir Ir Ir Ir Ir Ir Ir Ir Ir Ir Ir Ir Ir Ir Ir Ir Ir Ir Ir Ir Ir Ir", "substrate_atoms": 72, "positions_from_the_learned_potential_A": [[-2.94, 5.84, 6.79], [-1.47, 1.44, 6.78], [-2.94, 2.91, 6.79], [-1.47, 4.37, 6.78], [-1.47, 1.44, 8.89], [-2.94, 2.91, 8.91], [-1.47, 4.37, 8.89], [-2.94, 5.84, 8.91], [-2.94, 2.91, 10.99], [-1.47, 4.37, 11.01], [-2.94, 5.84, 10.99], [-1.47, 1.44, 11.01], [-1.47, 4.37, 13.1], [-2.94, 5.84, 13.1], [-1.47, 1.44, 13.1], [-2.94, 2.91, 13.1], [-2.94, 5.84, 15.18], [-1.47, 1.45, 15.18], [-2.94, 2.91, 15.18], [-1.47, 4.38, 15.18], [-1.47, 1.45, 17.25], [-2.94, 2.92, 17.25], [-1.47, 4.38, 17.25], [-2.94, 5.85, 17.25], [-2.93, 2.91, 19.37], [-1.47, 4.38, 19.33], [-2.93, 5.85, 19.37], [-1.47, 1.45, 19.32], [-1.47, 4.38, 21.48], [-2.92, 5.86, 21.44], [-1.47, 1.45, 21.45], [-2.92, 2.9, 21.44], [-2.95, 5.8, 23.65], [-1.46, 1.45, 23.76], [-2.98, 2.93, 23.65], [-1.46, 4.38, 23.49], [-0.0, 5.84, 6.79], [-4.41, 1.44, 6.78], [-0.0, 2.91, 6.79], [-4.41, 4.37, 6.78], [-4.41, 1.44, 8.89], [-0.0, 2.91, 8.91], [-4.41, 4.37, 8.89], [-0.0, 5.84, 8.91], [-0.0, 2.91, 10.99], [-4.41, 4.37, 11.01], [-0.0, 5.84, 10.99], [-4.41, 1.44, 11.01], [-4.4, 4.37, 13.1], [-5.87, 5.84, 13.1], [-4.4, 1.44, 13.1], [-5.87, 2.91, 13.1], [-5.87, 5.84, 15.18], [-4.4, 1.45, 15.18], [-5.87, 2.91, 15.18], [-4.4, 4.38, 15.18], [-4.4, 1.45, 17.25], [-5.87, 2.92, 17.25], [-4.4, 4.38, 17.25], [-5.87, 5.85, 17.25], [-0.0, 2.91, 19.37], [-4.4, 4.38, 19.34], [-0.0, 5.85, 19.37], [-4.4, 1.45, 19.33], [-4.4, 4.38, 21.47], [-0.01, 0.0, 21.44], [-4.4, 1.45, 21.48], [-0.01, 2.9, 21.44], [-5.83, 5.83, 23.65], [-4.4, 1.45, 23.49], [-5.86, 2.96, 23.65], [-4.4, 4.38, 23.46], [-2.63, 3.8, 38.02], [-0.88, 3.21, 36.13], [-2.64, 3.8, 34.17], [-0.88, 3.21, 32.2], [-2.64, 3.8, 30.23], [-0.88, 3.18, 28.26], [-2.64, 3.79, 26.4], [-0.29, 4.97, 38.02], [-4.4, 4.38, 36.13], [-0.29, 4.97, 34.17], [-4.4, 4.38, 32.2], [-0.29, 4.97, 30.23], [-4.4, 4.38, 28.28], [-0.28, 4.98, 26.4], [-1.46, 1.45, 38.02], [-5.57, 0.86, 36.13], [-1.47, 1.45, 34.17], [-5.58, 0.87, 32.2], [-1.47, 1.45, 30.24], [-5.6, 0.87, 28.27], [-1.46, 1.45, 25.96], [-4.98, 2.62, 38.02], [-3.23, 2.04, 36.13], [-4.99, 2.62, 34.17], [-3.23, 2.04, 32.2], [-4.99, 2.62, 30.23], [-3.2, 2.03, 28.27], [-4.99, 2.63, 26.4], [-3.81, 0.28, 38.02], [-2.05, 5.55, 36.13], [-3.82, 0.28, 34.17], [-2.05, 5.56, 32.2], [-3.82, 0.28, 30.23], [-2.05, 5.58, 28.26], [-3.8, 0.27, 26.4]], "relaxed_positions_A": [[-2.94, 5.84, 6.79], [-1.47, 1.44, 6.78], [-2.94, 2.91, 6.79], [-1.47, 4.37, 6.78], [-1.47, 1.44, 8.89], [-2.94, 2.91, 8.91], [-1.47, 4.37, 8.89], [-2.94, 5.84, 8.91], [-2.94, 2.91, 10.99], [-1.47, 4.37, 11.01], [-2.94, 5.84, 10.99], [-1.47, 1.44, 11.01], [-1.47, 4.37, 13.1], [-2.94, 5.84, 13.1], [-1.47, 1.44, 13.1], [-2.94, 2.91, 13.1], [-2.94, 5.84, 15.18], [-1.47, 1.45, 15.18], [-2.94, 2.91, 15.18], [-1.47, 4.38, 15.18], [-1.47, 1.45, 17.25], [-2.94, 2.92, 17.25], [-1.47, 4.38, 17.25], [-2.94, 5.85, 17.25], [-2.93, 2.92, 19.35], [-1.47, 4.39, 19.34], [-2.93, 5.85, 19.35], [-1.47, 1.45, 19.35], [-1.47, 4.39, 21.44], [-2.92, 5.88, 21.44], [-1.47, 1.46, 21.44], [-2.91, 2.9, 21.44], [-2.97, 5.82, 23.59], [-1.47, 1.46, 23.76], [-2.97, 2.96, 23.59], [-1.47, 4.39, 23.43], [-0.0, 5.84, 6.79], [-4.41, 1.44, 6.78], [-0.0, 2.91, 6.79], [-4.41, 4.37, 6.78], [-4.41, 1.44, 8.89], [-0.0, 2.91, 8.91], [-4.41, 4.37, 8.89], [-0.0, 5.84, 8.91], [-0.0, 2.91, 10.99], [-4.41, 4.37, 11.01], [-0.0, 5.84, 10.99], [-4.41, 1.44, 11.01], [-4.4, 4.37, 13.1], [-5.87, 5.84, 13.1], [-4.4, 1.44, 13.1], [-5.87, 2.91, 13.1], [-5.87, 5.84, 15.18], [-4.4, 1.45, 15.18], [-5.87, 2.91, 15.18], [-4.4, 4.38, 15.18], [-4.4, 1.45, 17.25], [-5.87, 2.92, 17.25], [-4.4, 4.38, 17.25], [-5.87, 5.85, 17.25], [-0.0, 2.92, 19.35], [-4.4, 4.38, 19.34], [-0.0, 5.85, 19.35], [-4.4, 1.45, 19.34], [-4.4, 4.39, 21.4], [-0.02, 0.02, 21.44], [-4.4, 1.46, 21.44], [-0.02, 2.9, 21.44], [-5.84, 5.82, 23.6], [-4.41, 1.47, 23.44], [-5.84, 2.96, 23.6], [-4.4, 4.4, 23.34], [-2.63, 3.79, 37.72], [-0.87, 3.21, 35.82], [-2.63, 3.79, 33.86], [-0.87, 3.21, 31.89], [-2.63, 3.8, 29.92], [-0.87, 3.19, 27.95], [-2.65, 3.79, 26.07], [-0.28, 4.97, 37.72], [-4.39, 4.38, 35.82], [-0.29, 4.97, 33.86], [-4.4, 4.38, 31.89], [-0.29, 4.97, 29.92], [-4.4, 4.38, 27.96], [-0.27, 4.97, 26.07], [-1.45, 1.45, 37.72], [-5.57, 0.86, 35.82], [-1.46, 1.45, 33.86], [-5.57, 0.86, 31.89], [-1.46, 1.45, 29.94], [-5.59, 0.86, 27.95], [-1.46, 1.45, 25.9], [-4.98, 2.62, 37.72], [-3.22, 2.03, 35.82], [-4.98, 2.62, 33.86], [-3.22, 2.04, 31.89], [-4.98, 2.62, 29.92], [-3.2, 2.04, 27.95], [-4.98, 2.64, 26.06], [-3.8, 0.28, 37.72], [-2.04, 5.55, 35.82], [-3.81, 0.28, 33.86], [-2.05, 5.55, 31.89], [-3.81, 0.28, 29.92], [-2.05, 5.57, 27.95], [-3.81, 0.26, 26.07]], "largest_force_eV_per_A": 0.052}, "run_times": ["structure search with the learned potential PET-MAD and D3 (107 atoms): 139 s on 16 vCPUs (Intel Xeon).", "r²SCAN+rVV10 potentials and edges of a bulk crystal in our DFT code (4 atoms): 7 s on 16 vCPUs (AMD EPYC).", "HSE06 band edges of a bulk crystal in our DFT code (4 atoms): 9 s on 16 vCPUs (AMD EPYC).", "r²SCAN+rVV10 relaxation of a slab in our DFT code, 3 runs (35 to 107 atoms): 28 to 2,505 s each on 16 vCPUs (AMD EPYC).", "r²SCAN+rVV10 single point of a slab in our DFT code (107 atoms): 409 s on 60 vCPUs (AMD EPYC).", "r²SCAN+rVV10 single point of a slab in our DFT code, 2 runs (35 to 72 atoms): 45 to 142 s each on 16 vCPUs (AMD EPYC, Intel Xeon)."]}